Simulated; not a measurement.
{"formula": "Fr2NaMnAs2", "space_group": "Ibam", "property": "orbital make-up of the electronic states", "method": {"name": "r²SCAN+rVV10, with Löwdin's projections of the states", "program": "our DFT code", "known_error": "In our tests on 61 crystals, our DFT code and VASP agreed within 0.05 eV on a centre and 1 point on a share nine times in ten, but another choice of orbitals often changes a share by 10 to 60% of itself, and typically moves a centre by 0.1 eV, or by 0.3 for an early metal's d and 0.7 for a metal's p."}, "notes": ["Our DFT code projects the states on free atoms' orbitals, made orthogonal by Löwdin's method, and our own script averages over energy, so counts and shares are approximate.", "A shell's centre is the mean energy of the middle 80% of its filled states, over all its element's atoms, and its marks are the means around their 10% and 90% points. Its count includes its share of the bonds, so a formally empty shell has one too.", "Energies are from the Fermi level, and states are counted down to −12 eV, or −17 for As 4s and As 4p. A shell may have gaps between its marks, so its centre is a mean and needn't be a level. Weight in a distant band can pull a mark far out, and the centre too.", "Densities of states are of both spins, and are converged to about 5%, except beside narrow peaks and in dips. Those at the Fermi level are averaged over about 0.1 eV, so beside a steep edge they take in its tail.", "The empty d shell of Fr isn't projected on, though those of Ca, Sr and Ba are. So the other atoms' figures take in part of that weight, and can read up to about a fifth higher than they would beside one of those three.", "The rest of the states lies in shells that aren't named, such as most elements' outer s, or in no orbital, as between the atoms. Most metals' empty p shells aren't projected on, so their neighbours' counts and shares take in part of that weight.", "The values leave out spin–orbit coupling.", "The remaining notes are on the crystal's structure and ground state.", "Nearly all the compounds of Fr from which the hull is built are copies of like elements' compounds, so a missing competing phase is likelier than usual.", "r²SCAN+rVV10 can give a metal moments that are too large, or that the real one lacks, and can choose the wrong order."], "caution": "The crystal's structure or ground state is in some doubt; see the notes after the results.", "structure": {"cell": {"a": 6.951, "b": 16.47, "c": 6.695}, "sites": [["Fr", "8j", 0.2246, 0.1758, 0], ["Na", "4a", 0, 0, 0.25], ["Mn", "4b", 0.5, 0, 0.25], ["As", "8j", 0.2019, 0.421, 0]], "relaxed_in": "r²SCAN+rVV10", "starting_structure": "a guess, made by putting other elements into another crystal's structure, with its cell estimated from like compounds, by learned potentials and a fit to DFT's volumes"}, "values": {"filled_shells": {"Mn 3d": {"electrons_per_atom": 5.4, "centre_eV": -3.17, "lower_mark_eV": -3.9, "upper_mark_eV": -1.4}, "As 4s": {"electrons_per_atom": 1.8, "centre_eV": -10.14, "lower_mark_eV": -10.9, "upper_mark_eV": -7.8}, "As 4p": {"electrons_per_atom": 4.5, "centre_eV": -1.84, "lower_mark_eV": -3.5, "upper_mark_eV": -0.6}}, "states_at_the_fermi_level_per_eV_per_atom": 0.2, "mean_states_per_eV_per_atom_in_ranges_from_the_fermi_level": {"−1.5 to 0 eV": 0.54, "−0.3 to 0 eV": 0.29, "0 to 0.3 eV": 0.21, "0 to 1.5 eV": 0.23}, "shares_at_the_fermi_level_percent": {"As 4p": 65, "Mn 3d": 15, "As 4s": 3, "the rest": 17}, "states_at_the_fermi_level_per_eV_per_atom_of_its_element": {"Mn 3d": 0.18, "As 4s": 0.017, "As 4p": 0.39}}, "ground_state": {"method": "r²SCAN+rVV10", "program": "our DFT code", "energy_above_hull_meV_per_atom": 9, "magnetic_order": "ferromagnetic", "kind_of_order_is_decided_in_this_method": false}, "notes_on_the_results": {"notes": ["Within 1.5 eV of the Fermi level the density of states, per eV and atom and averaged over about 0.1 eV, is highest (1.18) at −1.45 eV. It stays above half of that from −1.73 to −1.18 eV, which reaches beyond those 1.5 eV. Unaveraged, it is under 0.002, as in a gap or a very light band, from about +0.68 to +1.03 eV.", "The remaining notes are on the crystal's structure and ground state.", "The magnetic order is undecided, since the lowest states are too close to rank with confidence."]}, "run_times": {"this_property": ["Our DFT code, r²SCAN+rVV10 single point with density of states (12 atoms, 6×6×6 k-mesh, 11×11×11 k-mesh for the density of states, spin-polarised): 4.7 min on 16 vCPUs (Intel Xeon)."]}}